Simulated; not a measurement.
{"formula": "Ba4AcIr3O12", "space_group": "C2/m", "property": "altermagnetism and spin splitting", "method": {"name": "r²SCAN", "program": "dft", "known_error": "Its classing of a given order agreed with a second analysis for all 137 antiferromagnets in our tests, so it is as sure as the calculated order and structure."}, "notes": ["These values belong to the calculated collinear order, which may well not be the real one, and another order would have others.", "The values leave out spin–orbit coupling.", "The remaining notes are on the crystal's structure and ground state.", "The magnetic orders were compared without spin–orbit coupling, which is strong on Ir, and can change which is lowest.", "r²SCAN can choose the wrong magnetic order, or give one to a crystal that really has none."], "caution": "The crystal's structure or ground state is in some doubt; see the notes after the results.", "values": {"is_altermagnet": false, "largest_spin_moment_within_a_sphere_μB": 0.47}, "structure": {"cell": {"a": 10.222, "b": 6.006, "c": 10.959, "beta": 110.7}, "sites": [["Ba", "4i", 0.1304, 0, 0.3917], ["Ba", "4i", 0.2667, 0, 0.823], ["Ac", "2a", 0, 0, 0], ["Ir", "2d", 0, 0.5, 0.5], ["Ir", "4i", 0.4346, 0, 0.2541], ["O", "4i", 0.2519, 0, 0.1236], ["O", "4i", 0.3728, 0, 0.6051], ["O", "8j", 0.0064, 0.2636, 0.8371], ["O", "8j", 0.1121, 0.264, 0.6282]], "relaxed_in": "r²SCAN", "starting_structure": "a guess, made by putting other elements into another crystal's structure, and relaxing or resizing it with learned potentials"}, "ground_state": {"method": "r²SCAN", "program": "dft", "energy_above_hull_meV_per_atom": 1, "magnetic_order": "antiferromagnetic"}, "notes_on_the_results": {"notes": ["In the calculated order, spins are opposed in all of the Ir2–Ir2 pairs at 5.07 Å and in none at 5.93 Å. An element's sites are numbered as they come in the structure. The real crystal's pattern can be another.", "It isn't an altermagnet, since an inversion takes one spin's atoms to the other's, which makes the two spins' bands the same at every k-point. None of the orders that were searched is one.", "The remaining notes are on the crystal's structure and ground state.", "Without a U, the gap in r²SCAN of a compound with moments on an open d shell can be several times too narrow."]}}